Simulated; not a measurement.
{"material": "amorphous Si₇₁Sc₂₉ oxynitride with 11% N", "family": "silicate, aluminate and oxynitride glasses", "design": {"Al": 0, "Mg": 0, "Sr": 0, "La": 0, "Y": 0, "Sc": 29, "Ta": 0, "Ti": 0, "nitrogen": 11}, "nominal_atomic_percent": {"Si": 25.74, "Sc": 10.51, "O": 56.73, "N": 7.01}, "method": "One small cell of this glass, which a learned potential quenched from the melt. r²SCAN in the DFT code relaxed the atoms without spin, in a cell whose volume the potential had set, and HSE06 was run on the result. A gap lies between a cell's highest filled and lowest empty levels at Γ, so tail and defect states count. The formation energy is from the elements' crystals and O₂ and N₂ molecules, with no correction. The quench is many orders of magnitude faster than any real melt's, and the glass has no hydrogen or pores, so a deposited film may be denser or lighter. This composition may crystallise, unmix or lose nitrogen when it is really melted.", "check_against_measurements": "None of these values has been checked against measurements.", "atoms_in_the_cell": {"N": 6, "O": 45, "Sc": 8, "Si": 21}, "shows_crystalline_order": false, "formation_energy_ev_per_atom": -2.848, "r2scan_gap_ev": 3.756, "hse06_gap_ev": 4.955, "relaxation": {"converged": true, "steps": 8, "energy_change_ev": -0.11, "largest_force_left_ev_per_angstrom": 0.061}, "structure_from_the_learned_potential": {"cubic_cell_side_angstrom": 10.278, "positions_angstrom": {"N": [[6.08, 2.483, 2.68], [1.288, 3.212, 0.169], [5.079, 0.025, 2.308], [2.168, 5.361, 1.175], [0.398, 6.128, 6.749], [9.526, 1.538, 9.197]], "O": [[6.537, 4.839, 5.638], [5.55, 4.726, 8.097], [1.123, 7.931, 8.897], [1.086, 8.439, 5.374], [2.057, 5.952, 4.643], [7.401, 4.073, 0.817], [6.53, 2.448, 7.044], [3.606, 6.371, 8.719], [0.742, 2.97, 7.752], [8.836, 2.696, 2.739], [6.43, 8.053, 2.144], [8.887, 8.272, 2.738], [1.676, 8.344, 2.852], [6.32, 10.043, 7.166], [9.57, 0.164, 1.302], [8.064, 9.427, 9.781], [6.248, 7.978, 8.722], [4.545, 4.926, 3.425], [9.541, 3.726, 5.574], [3.936, 2.465, 4.351], [4.359, 7.725, 3.573], [7.839, 6.703, 0.134], [7.143, 7.259, 4.657], [7.386, 1.49, 0.664], [3.716, 2.961, 1.747], [3.937, 9.339, 8.213], [1.447, 2.381, 5.094], [4.998, 7.704, 6.41], [3.886, 8.063, 1.105], [0.03, 0.019, 3.766], [8.091, 4.444, 7.621], [5.941, 0.865, 4.919], [7.747, 0.295, 3.248], [0.246, 5.512, 9.266], [4.577, 1.28, 9.227], [3.406, 1.206, 6.674], [9.75, 6.455, 4.394], [2.01, 0.937, 8.943], [2.571, 0.141, 4.408], [9.707, 5.147, 1.33], [3.166, 4.308, 7.076], [8.869, 7.423, 8.191], [8.427, 1.212, 5.97], [7.664, 5.86, 2.62], [3.843, 3.936, 9.701]], "Sc": [[5.31, 6.453, 4.931], [2.965, 7.904, 9.577], [1.398, 4.226, 6.237], [9.032, 2.663, 7.436], [8.621, 5.593, 5.732], [9.705, 2.114, 4.423], [2.745, 6.641, 2.765], [5.113, 1.472, 0.786]], "Si": [[4.591, 3.353, 3.165], [6.588, 4.109, 7.083], [3.961, 4.863, 8.344], [6.818, 1.01, 6.261], [1.412, 9.346, 4.057], [4.902, 8.599, 2.278], [7.561, 7.398, 3.114], [3.467, 0.706, 8.224], [2.822, 3.865, 0.662], [2.856, 1.553, 5.162], [9.103, 9.848, 2.712], [0.143, 6.816, 8.278], [0.864, 2.12, 9.17], [6.179, 0.81, 3.328], [8.153, 5.486, 1.14], [8.68, 0.578, 10.269], [7.562, 2.775, 1.786], [0.796, 6.825, 5.238], [7.765, 7.894, 9.303], [5.406, 8.73, 7.549], [0.696, 4.874, 0.403]]}}, "structure_relaxed_by_dft": {"cubic_cell_side_angstrom": 10.278, "positions_angstrom": {"N": [[6.089, 2.48, 2.699], [1.286, 3.209, 0.154], [5.081, 0.025, 2.3], [2.17, 5.352, 1.172], [0.38, 6.115, 6.751], [9.53, 1.514, 9.202]], "O": [[6.532, 4.859, 5.651], [5.542, 4.728, 8.098], [1.127, 7.915, 8.903], [1.084, 8.445, 5.389], [2.012, 5.965, 4.629], [7.402, 4.065, 0.827], [6.523, 2.452, 7.025], [3.596, 6.348, 8.736], [0.716, 2.976, 7.761], [8.856, 2.717, 2.745], [6.447, 8.096, 2.132], [8.896, 8.28, 2.737], [1.677, 8.334, 2.863], [6.34, 10.062, 7.177], [9.587, 0.171, 1.308], [8.05, 9.423, 9.81], [6.256, 7.979, 8.705], [4.531, 4.926, 3.426], [9.546, 3.714, 5.566], [3.927, 2.458, 4.337], [4.365, 7.71, 3.544], [7.834, 6.697, 0.123], [7.125, 7.282, 4.639], [7.399, 1.493, 0.682], [3.736, 2.958, 1.734], [3.941, 9.343, 8.186], [1.454, 2.372, 5.104], [5.026, 7.726, 6.395], [3.899, 8.1, 1.068], [0.04, 0.02, 3.772], [8.076, 4.424, 7.628], [5.945, 0.833, 4.913], [7.754, 0.302, 3.243], [0.228, 5.51, 9.286], [4.59, 1.26, 9.239], [3.419, 1.23, 6.67], [9.716, 6.482, 4.422], [2.028, 0.949, 8.927], [2.584, 0.126, 4.408], [9.704, 5.131, 1.354], [3.148, 4.318, 7.082], [8.877, 7.443, 8.199], [8.43, 1.221, 5.972], [7.642, 5.879, 2.604], [3.828, 3.892, 9.686]], "Sc": [[5.311, 6.466, 4.924], [2.958, 7.893, 9.559], [1.397, 4.226, 6.25], [9.023, 2.677, 7.434], [8.614, 5.585, 5.727], [9.698, 2.119, 4.441], [2.741, 6.624, 2.794], [5.134, 1.466, 0.792]], "Si": [[4.589, 3.356, 3.158], [6.576, 4.11, 7.084], [3.956, 4.843, 8.361], [6.82, 1.022, 6.251], [1.415, 9.334, 4.07], [4.899, 8.586, 2.248], [7.565, 7.416, 3.099], [3.48, 0.708, 8.216], [2.815, 3.86, 0.659], [2.856, 1.54, 5.153], [9.115, 9.854, 2.72], [0.142, 6.802, 8.287], [0.856, 2.109, 9.165], [6.185, 0.802, 3.322], [8.152, 5.485, 1.134], [8.691, 0.564, 0.004], [7.572, 2.776, 1.805], [0.773, 6.841, 5.257], [7.767, 7.898, 9.299], [5.419, 8.744, 7.535], [0.697, 4.867, 0.413]]}}, "run_times": ["a learned potential's quench at 7 K/ps in LAMMPS, 4 melts to a run, 4 runs (400 atoms): 3,263 to 3,825 s each on 4 vCPUs (AMD EPYC).", "a learned potential's quench of 6 small cells in LAMMPS (80 atoms): 218 s on 4 vCPUs (AMD EPYC).", "r²SCAN relaxation, 6 runs (80 atoms): 21 to 178 s each on 16 vCPUs (AMD EPYC, Intel Xeon).", "r²SCAN single point, 6 runs (80 atoms): 6 to 24 s each on 16 vCPUs (AMD EPYC, Intel Xeon).", "HSE06 single point, 6 runs (80 atoms): 14 to 49 s each on 16 vCPUs (AMD EPYC, Intel Xeon)."]}